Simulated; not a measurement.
{"reaction": "MoO2Br2 + Si(NH2)(OSiH3)3 → MoO2(NHSi(OSiH3)3)Br + HBr", "site": "Si(NH2)(OSiH3)3 stands for an amino group on oxide. The surface is silicon oxynitride.", "what": "Exchange. It breaks Mo–Br and H–N, and makes Mo–N and H–Br.", "about": "In area-selective deposition, unwanted growth often starts at a few sites or flaws of the surface that should stay bare. This is one first reaction at such a site, of a precursor, a fragment of one, an inhibitor, a co-reactant or a by-product. The second reactant is a small molecule that stands for one site of a surface, and its other groups only cap the bonds that would go on into the solid. It's free in the gas, so it lacks the solid's stiffness, crowding and neighbouring sites, and a cap that bends round and binds can set a value or a trend. Each molecule is taken as a monomer, though some dimerise, as many of Al's do. The entropies and rates are those of two free molecules, so they don't give a chance of sticking to a surface. The reaction was listed by rule, so the same pair may react faster in another way, and its molecules may never have been made. A complex may be held by a cap, and needn't be the lowest. Formulas show which atoms were joined at the start, and no multiple bonds.", "method": {"program": "PySCF 2.15.1, in Gaussian basis sets with density fitting. Elements beyond Kr have scalar-relativistic core potentials, and lighter ones no relativity.", "search": "The learned potential OrbMol-v2 searched each molecule's shapes, conformers and spins. It sought the path from random guesses with the bonds half made, and by drawing the free molecules together, and followed each saddle down on both sides. Isomers of one complex are taken to interconvert freely.", "structures": "The lowest few forms of each molecule and the lowest path's saddles were relaxed in ωB97X-D3(BJ), in def2-TZVP with def2-SVP on C and H. So were that path's intermediates, and the reactants' complex and the deepest one where the potential binds them by over 34 kJ/mol, in one whole spin. That functional also gave the harmonic vibrations (by finite differences), the dipoles, the Mayer bond orders and the Hirshfeld charges, whose free atoms are spherical, spin-restricted Hartree–Fock ones.", "energies": "Single points on those structures in def2-TZVPD, with no counterpoise correction. ωB97M-V is the main method, and each molecule has the spin that is lowest in it. Open shells are unrestricted, and so is a singlet saddle, pair's complex or molecule with a partly filled d shell, where ωB97X-D3(BJ) finds that lower. Those states were tested for stability only in that functional, from which the others start. The d⁰ molecules of Cr, Ru and Os were tested too, unless a doubt says otherwise, but are taken as open shells only where all four functionals prefer that by 8 kJ/mol or more, since exact exchange favours it. Other singlet molecules are restricted and untested. r²SCAN has no exact exchange, and usually puts barriers too low. Spin–orbit coupling is left out, but for the levels of free O, OH and halogen atoms, which are from separate first-order PBE0 runs in our DFT code.", "thermal_terms": "Ideal gases at 1 bar, of rigid rotors with unscaled harmonic vibrations, each in one conformer. The entropy of modes under about 100 cm⁻¹ is damped by Grimme's formula. All the methods share these terms.", "rates": "Transition-state theory from the free reactants over each saddle, with Eckart's tunnelling. That is in series with their meeting, as hard spheres 5 Å across, and with the products' parting, by detailed balance with such a meeting (or for a single product, with its falling apart at kT/h). They're forward rates, in the limit of high pressure, with any complex in a steady state. An error of 10 kJ/mol changes one eightfold at 300 °C. The shared entropies' error can be tenfold too, and isn't in the spread."}, "known_errors": ["Against measurements on small molecules, ωB97M-V missed three of our five marks. Its reaction enthalpies are off by 7 kJ/mol on average (8%) in 27 cases with no transition metal, which passed, and by 20 (24%) in 14 with one, which missed. Its 16 rates of abstraction are off threefold on average, which passed. Its 12 other rates are off twentyfold, and their changes between like cases by 106%, which missed. The worst are its only two of transition metals: Ti(NMe2)4 with NH3 is ten million times too slow, for no known reason, and Fe(CO)4 with H2, which changes spin, 20,000 times too fast. Its 20 activation energies are off by 7 kJ/mol (42%), which missed. In that order CCSD(T), which lacks that Ti case, is off by 6%, 16%, elevenfold, eightfold and 21%. Four more cases have no calculated rate. Nearly all the rates are of silanes and germanes, and none is of Mo, W, Ru, Rh or Ir, nor of an exchange between centres, a silylation, an addition to an oxo or a transfer of O.", "In 47 random cases with a rate, most of them small, a separate search from other random starts gave one over ten times higher in 1 (2%), by 300,000 times, and over ten times lower in 2.", "DFT refines only the potential's lowest saddle for a stage, unless that fails. ", "No site's model was checked against a measurement on a surface. So a small difference between two sites may be chance."], "molecules": {"MoO2Br2": {"spin": "singlet", "reacting_bonds": ["Mo–Br 2.38 Å, order 1.03"], "charges_e": ["Mo +0.83"], "dipole_D": 1.25, "symmetry_number": 2}, "Si(NH2)(OSiH3)3": {"spin": "singlet", "reacting_bonds": ["H–N 1.01 Å, order 0.93"], "dipole_D": 1.16, "symmetry_number": 1}, "MoO2(NHSi(OSiH3)3)Br": {"spin": "singlet", "reacting_bonds": ["Mo–N 1.92 Å, order 1.01"], "charges_e": ["Mo +0.88"], "dipole_D": 3.37, "symmetry_number": 1}, "HBr": {"spin": "singlet", "reacting_bonds": ["H–Br 1.42 Å, order 0.99"], "dipole_D": 0.95, "symmetry_number": 1}}, "reaction_enthalpy_at_298_K_kJ_mol": {"ωB97M-V": 23.7, "PW6B95-D3(BJ)": 22.5, "PBE0-D3(BJ)": 28.3, "r²SCAN-D4": 32.3, "range": "9.8 kJ/mol, 37% of their mean size", "signs": "agree"}, "of_which_zero_point_kJ_mol": -10.0, "reaction_entropy_at_298_K_J_mol_K": -54.7, "ωB97M-V_reaction_free_energy_at_1_bar_kJ_mol": {"100 °C": 44.6, "200 °C": 50.6, "300 °C": 56.6, "400 °C": 62.6}, "paths": [{"whole_spin": "singlet", "tries": 200, "path": "The lowest found. A lower one may exist.", "stages": [{"imaginary_mode_cm-1": "218i", "enthalpy_over_the_free_reactants_at_298_K_kJ_mol": {"ωB97M-V": 36.0, "PW6B95-D3(BJ)": 30.7, "PBE0-D3(BJ)": 31.4, "r²SCAN-D4": 37.7, "range": "7.0 kJ/mol, 21% of their mean size", "signs": "agree"}, "of_which_zero_point_kJ_mol": -5.7, "entropy_at_298_K_J_mol_K": -228.5, "parting": ["Mo–Br 3.25 Å, order 0.28", "H–N 1.59 Å, order 0.12"], "forming": ["Mo–N 2.05 Å, order 0.74", "H–Br 1.52 Å, order 0.77"], "other_bonds_between_the_two": ["Mo–O 2.36 Å, order 0.20"], "charge_on_the_first_reactants_atoms_e": -0.01, "structure_Å": "Mo 0.00 0.00 0.00; Br 1.02 -1.51 -1.64; Br -2.72 -1.10 -1.38; O -0.38 -1.00 1.26; O 1.28 0.91 0.54; N -1.60 1.28 0.14; H -2.49 0.13 -0.53; H -1.94 1.55 1.05; Si -1.34 2.37 -1.16; O -0.29 1.34 -1.93; Si 0.35 1.24 -3.47; H 1.83 1.21 -3.37; H -0.08 2.49 -4.15; H -0.20 0.07 -4.17; O -2.62 2.68 -2.07; Si -3.58 2.10 -3.28; H -2.80 1.15 -4.11; H -4.76 1.43 -2.70; H -4.00 3.26 -4.10; O -0.63 3.75 -0.76; Si 0.73 4.25 0.03; H 0.69 3.78 1.43; H 0.75 5.73 -0.02; H 1.92 3.71 -0.67"}], "lowest_complexes_found": [{"what": "the reactants' complex", "enthalpy_over_the_free_reactants_at_298_K_kJ_mol": {"ωB97M-V": -84.6, "PW6B95-D3(BJ)": -88.8, "PBE0-D3(BJ)": -76.9, "r²SCAN-D4": -64.6, "range": "24.2 kJ/mol, 31% of their mean size", "signs": "agree"}, "entropy_at_298_K_J_mol_K": -241.6, "parting": ["Mo–Br 2.50 Å, order 0.93", "H–N 1.01 Å, order 0.91"], "forming": ["Mo–N 2.36 Å, order 0.41", "H–Br 2.77 Å, order 0.00"], "other_bonds_between_the_two": ["Mo–O 2.45 Å, order 0.15"], "charge_on_the_first_reactants_atoms_e": -0.14}]}], "rates": {"°C": [100, 200, 300, 400], "log10_rate_constant_cm3_per_molecule_and_s": {"ωB97M-V": [-23.4, -22.2, -21.4, -20.7], "PW6B95-D3(BJ)": [-22.7, -21.6, -20.9, -20.3], "PBE0-D3(BJ)": [-22.8, -21.7, -20.9, -20.4], "r²SCAN-D4": [-23.6, -22.4, -21.5, -20.9], "range": [0.9, 0.8, 0.6, 0.6]}, "ωB97M-V_log10_chance_per_collision": [-13.7, -12.6, -11.8, -11.2], "ωB97M-V_limited_at_300_°C_by": "a saddle", "ωB97M-V_tunnelling_factor_at_the_highest_saddle": [1.0, 1.0, 1.0, 1.0]}, "doubts": ["Some of these results are doubtful; see the notes after them."], "notes_on_the_results": {"doubts": ["The highest saddle is also held by another of the model's groups (Mo–O 2.36 Å, order 0.20). Unless that is a neighbouring group of the site itself, a surface may not offer it, so the saddle may lie too low."]}, "run_times": ["search over shapes, conformers and spins, with the learned potential OrbMol-v2, 4 runs (2 to 22 atoms): 14 to 120 s each on 4 vCPUs (AMD EPYC, Intel Xeon).", "ωB97X-D3(BJ) relaxations and vibrations, and single points in four functionals, in PySCF (5 atoms): 280 s on 8 vCPUs (AMD EPYC).", "ωB97X-D3(BJ) relaxations and vibrations, and single points in four functionals, in PySCF (19 atoms): 1,183 s on 16 vCPUs (AMD EPYC).", "ωB97X-D3(BJ) relaxations and vibrations, and single points in four functionals, in PySCF (22 atoms): 4,332 s on 32 vCPUs (AMD EPYC).", "ωB97X-D3(BJ) relaxations and vibrations, and single points in four functionals, in PySCF (2 atoms): 10 s on 4 vCPUs (AMD EPYC).", "search for a reaction's path, with the learned potential OrbMol-v2, 2 runs (24 atoms): 710 to 1,205 s each on 16 vCPUs (AMD EPYC, Intel Xeon).", "ωB97X-D3(BJ) saddle search and vibrations, and single points in four functionals, in PySCF (24 atoms): 5,059 s on 32 vCPUs (AMD EPYC).", "ωB97X-D3(BJ) relaxation of a complex, its vibrations, and single points in four functionals, in PySCF (24 atoms): 6,863 s on 32 vCPUs (AMD EPYC)."]}